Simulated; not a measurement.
{"title": "Electromigration barriers: the Ni adatom on NiSi2(100)", "crystal": {"formula": "NiSi2", "structure": "fluorite", "space group": "Fm-3m (225)", "note": "Which defect holds an excess of Si is unsure. "}, "face": "An ideal cut, bare and relaxed, with no search for a reconstruction or segregation. It has Si outermost. Of this plane's 2 ideal cuts it's the lowest in r²SCAN, at the exact composition. Those cuts are all between whole layers. A face with only part of its top layer wasn't among them, and can be lower.", "method": "Plane-wave PAW DFT, in a periodic supercell at 0 K, from structures that a learned potential proposed.", "no_result": "The clean face's cell of 88 atoms has an unstable vibration in r²SCAN, of 6.5i THz, so at 0 K it would distort, and its defects' energies aren't given. That is with 0.25 eV of smearing and k-points up to 0.26 Å⁻¹ apart. A slight instability can be an error of those or of the functional, and warmth can steady a real one.", "run_times": ["r²SCAN relaxation of the crystal, and its stresses in each functional, in the DFT code (3 atoms): 18 s on 16 vCPUs (AMD EPYC).", "r²SCAN relaxation of the clean face in the DFT code (11 atoms): 25 s on 16 vCPUs (Intel Xeon).", "r²SCAN relaxation (88 atoms): 17 s on 16 vCPUs (AMD EPYC).", "r²SCAN single point, with a search for lower electronic states, in the DFT code (88 atoms): 346 s on 16 vCPUs (AMD EPYC).", "PBEsol single point, with a search for lower electronic states, in the DFT code (88 atoms): 174 s on 16 vCPUs (Intel Xeon).", "RPBE single point, with a search for lower electronic states, in the DFT code (88 atoms): 276 s on 16 vCPUs (Intel Xeon Platinum 8488C).", "r²SCAN vibrations in the DFT code (88 atoms): 253 s on 16 vCPUs (AMD EPYC)."]}